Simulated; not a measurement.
{"formula": "Tl2Ti3O7", "space_group": "P2_1/m", "property": "Bader charges", "method": {"name": "r²SCAN, with Bader's analysis of the density", "program": "our DFT code", "known_error": "In our tests on over 100 crystals, our DFT code's and VASP's mean charges of an element differed by 0.01 e in the median, and by about 0.3 e at most, in perchlorates, where our DFT code's match a calculation with all the electrons."}, "notes": ["Sites are numbered by element in the order of the structure's list, and are given only where an element's atoms differ by 0.05 e or more.", "A Bader charge is not an oxidation state: in a salt it's usually smaller, and in an alloy it also counts how the atoms share the space.", "Our own script averages the atoms' charges, and gives any maximum of the density on a bond between two like atoms of a non-metal or metalloid to those atoms.", "The values leave out spin–orbit coupling.", "The remaining notes are on the crystal's structure and ground state.", "In a wide-gap oxide of Ti, V, Nb, Ta, Mo or W, the gap in r²SCAN is typically 0 to 15% below the measured edge of absorption, by our tests."], "values": {"mean_charges_e": {"Tl": 0.75, "Ti": 2.31, "O": -1.21}, "charges_of_unlike_sites_e": {"O1": -1.14, "O2": -1.28, "O3": -1.19, "O4": -1.28, "O5": -1.16, "O6": -1.24, "O7": -1.15}, "mean_basin_volumes_Å3": {"Tl": 29.0, "Ti": 7.0, "O": 13.7}}, "structure": {"cell": {"a": 9.289, "b": 3.769, "c": 10.092, "beta": 96.51}, "sites": [["Tl", "2e", 0.1161, 0.25, 0.1656], ["Tl", "2e", 0.665, 0.25, 0.0621], ["Ti", "2e", 0.1498, 0.25, 0.7019], ["Ti", "2e", 0.4728, 0.25, 0.6236], ["Ti", "2e", 0.7757, 0.25, 0.5314], ["O", "2e", 0.1159, 0.25, 0.8703], ["O", "2e", 0.2529, 0.25, 0.5128], ["O", "2e", 0.3737, 0.25, 0.7679], ["O", "2e", 0.5506, 0.25, 0.429], ["O", "2e", 0.6659, 0.25, 0.681], ["O", "2e", 0.834, 0.25, 0.3397], ["O", "2e", 0.949, 0.25, 0.6262]], "relaxed_in": "r²SCAN", "starting_structure": "a guess, made by putting other elements into another crystal's structure, and relaxing or resizing it with learned potentials"}, "ground_state": {"method": "r²SCAN", "program": "our DFT code", "energy_above_hull_meV_per_atom": 0, "magnetic_order": "none"}, "run_times": {"this_property": ["Our DFT code, r²SCAN single point with Bader charges (24 atoms, 120 k-points): 25 s on 16 vCPUs (Intel Xeon)."]}}